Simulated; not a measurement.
{"material": "Fm-3m YSe(100) on I4/mmm Bi₂O₂Te(112)", "family": "metals on semiconductors and insulators", "design": {"substrate": "Bi2O2Te", "film": "YSe", "fit": 1}, "method": "One abrupt interface between two stoichiometric slabs in vacuum, at 0 K, with the film strained to the substrate. Indices are on the axes of each space group's standard setting. Each crystal was relaxed beforehand in r²SCAN+rVV10 in VASP. The learned potential PET-MAD ranked its faces and endings, and with D3 chose the arrangement, and but for magnetic metals and some other magnets set the film's thinning and inner displacements and each slab's far face, which DFT holds as they are. r²SCAN+rVV10 in our DFT code (PAW, 480 eV, dipole correction) relaxed up to 6 Å on each side of the interface, and the same atoms of each slab alone, for up to three pairs of endings. The values are those of the pair with the highest work of separation less the cost of its two cuts, which is the potential's less what the bare slabs gain in DFT. Band edges are those of the unstrained bulk crystals in HSE06, plus any spin–orbit shift, lined up by the atoms' potentials in each slab's middle, and followed to the interface along any field there. The spin–orbit shifts of Bi₂O₂Te are HSE06's own, on that build. They're how far the whole zone's edges move, against the mean potential, when the coupling is turned on.", "check_against_measurements": {"summary": "The barriers were compared with published measurements on 249 pairs, whatever face was measured and with a pair's two barriers related by its measured gap, and were 0.45 eV off for electrons and 0.53 for holes (root mean square), with the largest misses on wide gaps. Their differences between two substrates under one metal beat predicting none, though for electrons only narrowly without the gaps of over 5 eV, but those between two metals on one substrate didn't: they were 0.44 eV off against 0.38, though 70% of those measured at 0.2 eV or more had the right sign. The works were compared with those of 62 pairs, mostly from liquid drops on ceramics or glass and then raised by 28% (the median by which the solid metals' calculated surface energies exceed their liquids' measured surface tensions), and were 0.76 J/m² too high on average, most of all on nitrides, SiC and diamond, and their differences were worse than predicting none (1.04 against 0.54 J/m²). The dipole is unchecked. Where two metals' barriers were calculated to differ by 0.65 eV or more, the measured difference was typically a third of that, so a ranking of metals is the calculation's, and may not hold in real contacts. The 25 electron barriers that were calculated at 0.6 eV or less, with 1.5 eV or more for holes, were 0.5 eV too low on average. About a fifth of the library was added after this comparison: most of its magnets, ordered alloys and semimetals, every crystal of over 24 atoms, and those with Pr, Nd or a noble gas. Eleven electron barriers with those metals, seven of them Cr's, were then 0.77 eV off, or 0.43 without Cr on BN, which was 2.2 eV too low. Three more were stopped unfinished.", "properties": {"electron barrier": {"bar": "missed, with an error in a change of substrate of 0.63 eV, against a bar of 0.40 and 1.31 for predicting no change", "least_change_taken_as_resolved": "0.65 eV"}, "hole barrier": {"bar": "missed, with an error in a change of substrate of 0.80 eV, against a bar of 0.40 and 1.71 for predicting no change", "least_change_taken_as_resolved": "0.8 eV"}}, "failed": {"a barrier's change between two metals on one substrate": "an error of 0.44 eV, against a bar of 0.40 and 0.38 for predicting no change", "work of separation": "an error in a change of 1.04 J/m², against a bar of 0.45 and 0.54 for predicting no change"}}, "known_limit": "Against measurements of liquid metals on crystals with a gap, this method's works of separation did worse than predicting no change. They are those of ideal, clean faces, and can be many times the measured ones, above all on diamond, SiC and nitrides. Our DFT code often warns that a k-mesh, which is shifted off Γ, lacks the crystal's symmetry. For 107 bulk crystals with that warning, the HSE06 gaps were within 0.1 eV of VASP's. Its effect on the slabs is untested.", "warnings": ["Nothing tests how far the two crystals would react in time, or whether this interface could be grown. Other faces, endings or oxygen contents can give very different values."], "caution": "Some of these results are doubtful; see the notes after them.", "substrate": {"formula": "Bi2O2Te", "space_group": "I4/mmm", "lattice_lengths_A": [3.98, 3.98, 12.696], "face": "(112)", "cells_in_the_ending": 1, "outer_planes_before_relaxing": "Bi, O₂Te at 0.8 Å, Bi at 1.6 Å, Bi at 2.6 Å", "on_the_relaxed_bare_face": "each element's outermost atom lies at a depth of 0.0 Å for Bi, 0.3 Å for Te and 0.5 Å for O", "hse06_gap_eV": 0.1, "r2scan_rvv10_gap_without_spin_orbit_coupling_eV": 0.18, "spin_orbit_coupling_included": true, "bare_ionisation_energy_eV": 4.63, "bare_electron_affinity_eV": 4.54}, "film": {"formula": "YSe", "space_group": "Fm-3m", "lattice_lengths_A": [5.742, 5.742, 5.742], "face": "(100)", "cells_in_the_ending": 1, "outer_planes_before_relaxing": "YSe, YSe at 2.9 Å", "on_the_relaxed_bare_face": "each element's outermost atom lies at a depth of 0.0 Å for Se and 0.5 Å for Y", "note": "The lattice lengths are the unstrained crystal's, and the bare levels the strained film's.", "bare_work_function_eV": 2.73}, "fit": "7 cells of YSe(100) on 3 of Bi₂O₂Te(112), with [013] along [3-1-1], in 117.2 Å² and 205 atoms; the film is strained by +3.2% and −1.6% in the plane and +0.0% along its normal", "values": {"electron_barrier_eV": null, "hole_barrier_eV": null, "work_of_separation_J_per_m2": 1.35, "shortest_distance_across_A": 2.04, "interface_dipole_eV": null}, "standard_errors": {"electron_barrier_eV": null, "hole_barrier_eV": null, "interface_dipole_eV": null}, "definitions": {"electron_barrier_eV": "The substrate's conduction edge less the Fermi level.", "hole_barrier_eV": "The Fermi level less the substrate's valence edge.", "work_of_separation_J_per_m2": "The energy to part the interface into two relaxed slabs, with the film still strained.", "shortest_distance_across_A": "The shortest distance between an atom of the substrate and one of the film.", "interface_dipole_eV": "How far joining raises the film's levels against the substrate's, from where a common vacuum level puts them.", "standard_errors": "Rough allowances for tied endings, a field in a slab, charge in r²SCAN's bands or a semimetal's gap on the k-mesh. They aren't statistical, and leave out the method's own error."}, "search": ["the learned potential PET-MAD, with D3's dispersion, relaxed 32 placings, and has a work of separation of 1.37 J/m² for this one", "Bi₂O₂Te ends, before relaxing and in one cell of its face, in Bi, O₂Te at 0.8 Å, Bi at 1.6 Å, Bi at 2.6 Å", "YSe ends, before relaxing and in one cell of its face, in YSe, YSe at 2.9 Å"], "other_endings": [], "bonding": "shortest distance across 2.04 Å (Y–O, the film's atom first); contacts within 1.17 times their covalent radii and 0.7 Å of both atoms' shortest: Y–O 4.3 per nm² at 2.04–2.12 Å, Y–Bi 2.6 per nm² at 3.03–3.53 Å, Y–Te 2.6 per nm² at 3.03–3.13 Å", "structure": {"cell_A": [[5.628, 6.944, 0.0], [-11.256, 6.944, 0.0], [0.0, 0.0, 50.4]], "symbols": "Bi O O Te Bi Bi O O Te Bi Bi O O Te Bi Bi O O Te Bi Bi O O Te Bi Bi O O Te Bi Bi O O Te Bi Bi O O Te Bi Bi O O Te Bi Bi O O Te Bi Bi O O Te Bi Bi O O Te Bi Bi O O Te Bi Bi O O Te Bi Bi O O Te Bi Bi O O Te Bi Bi O O Te Bi Bi O O Te Bi Bi O O Te Bi Bi O O Te Bi Bi O O Te Bi Bi O O Te Bi Bi O O Te Bi Bi O O Te Bi Bi O O Te Bi Bi O O Te Bi Bi O O Te Bi Y Se Y Se Y Se Y Se Y Se Y Se Y Se Y Se Y Se Y Se Y Se Y Se Y Se Y Se Y Se Y Se Y Se Y Se Y Se Y Se Y Se Y Se Y Se Y Se Y Se Y Se Y Se Y Se Y Se Y Se Y Se Y Se Y Se Y Se Y Se", "substrate_atoms": 135, "positions_from_the_learned_potential_A": [[-2.81, 7.43, 7.11], [-7.12, 5.73, 7.55], [-4.14, 12.68, 7.55], [-5.63, 9.07, 7.37], [-2.82, 11.05, 8.24], [-5.63, 13.21, 9.08], [-4.2, 11.44, 10.01], [-7.06, 4.5, 10.01], [-2.82, 7.99, 10.0], [-0.0, 9.81, 10.74], [-2.81, 12.01, 11.78], [-1.41, 10.31, 12.57], [-4.22, 10.31, 12.57], [-5.63, 13.79, 12.57], [-2.81, 8.62, 13.36], [-5.63, 10.87, 14.36], [-4.22, 9.17, 15.14], [-1.41, 9.17, 15.14], [-8.44, 5.7, 15.14], [-0.0, 7.48, 15.93], [-2.81, 9.73, 16.93], [-1.41, 8.03, 17.72], [-4.22, 8.03, 17.72], [-5.63, 11.51, 17.72], [-8.44, 6.34, 18.5], [-5.63, 8.59, 19.5], [-9.85, 6.89, 20.29], [-7.04, 6.89, 20.29], [-2.81, 10.37, 20.29], [-5.63, 5.2, 21.08], [-2.81, 7.45, 22.07], [-7.04, 5.75, 22.86], [-4.22, 12.7, 22.86], [-5.63, 9.22, 22.86], [-2.75, 10.91, 23.57], [-5.54, 13.07, 24.64], [-4.32, 11.39, 25.51], [-6.97, 4.62, 25.39], [-2.83, 8.08, 25.32], [0.09, 9.94, 26.16], [-2.81, 11.73, 27.21], [-1.34, 10.24, 27.82], [-4.22, 10.31, 28.41], [-5.38, 6.93, 28.63], [-2.23, 8.42, 28.62], [-8.44, 7.43, 7.11], [4.14, 5.73, 7.55], [1.48, 5.73, 7.55], [-0.01, 2.13, 7.37], [2.81, 4.11, 8.24], [-0.0, 6.27, 9.08], [1.43, 4.5, 10.01], [-7.06, 11.44, 10.01], [-8.44, 7.99, 10.0], [-5.63, 9.81, 10.74], [2.81, 5.06, 11.78], [-7.04, 10.31, 12.57], [1.41, 3.37, 12.57], [-0.0, 6.84, 12.57], [-8.44, 8.62, 13.36], [0.0, 3.92, 14.36], [1.41, 2.23, 15.14], [-7.04, 9.17, 15.14], [2.81, 5.7, 15.14], [-5.63, 7.48, 15.93], [-8.44, 9.73, 16.93], [-7.04, 8.03, 17.72], [-9.85, 8.03, 17.72], [-0.0, 4.56, 17.72], [2.81, 6.34, 18.5], [0.0, 1.64, 19.5], [1.41, 6.89, 20.29], [4.22, 6.89, 20.29], [-8.44, 10.37, 20.29], [-5.63, 12.14, 21.08], [-8.44, 7.45, 22.07], [4.22, 5.75, 22.86], [1.41, 5.75, 22.86], [-0.0, 2.28, 22.86], [2.94, 3.97, 23.54], [-0.01, 6.26, 24.57], [1.39, 4.57, 25.54], [-7.03, 11.48, 25.52], [-8.46, 8.11, 25.39], [-5.71, 9.84, 26.64], [2.88, 5.19, 27.16], [-7.07, 10.6, 28.2], [1.59, 4.08, 29.03], [5.36, 7.07, 28.54], [-8.48, 7.35, 28.89], [2.81, 7.43, 7.11], [-1.49, 5.73, 7.55], [-4.14, 5.73, 7.55], [-0.01, 9.07, 7.37], [-2.82, 4.11, 8.24], [-5.63, 6.27, 9.08], [-4.2, 4.5, 10.01], [-1.43, 4.5, 10.01], [2.81, 7.99, 10.0], [-0.0, 2.87, 10.74], [-2.81, 5.06, 11.78], [-1.41, 3.37, 12.57], [-4.22, 3.37, 12.57], [-5.63, 6.84, 12.57], [2.81, 8.62, 13.36], [-5.63, 3.92, 14.36], [1.41, 9.17, 15.14], [-1.41, 2.23, 15.14], [-2.81, 5.7, 15.14], [-0.0, 0.54, 15.93], [-2.81, 2.78, 16.93], [-1.41, 1.09, 17.72], [1.41, 8.03, 17.72], [-5.63, 4.56, 17.72], [-2.81, 6.34, 18.5], [0.0, 8.59, 19.5], [-4.22, 6.89, 20.29], [-1.41, 6.89, 20.29], [-2.81, 3.42, 20.29], [-0.0, 5.2, 21.08], [2.81, 7.45, 22.07], [-1.41, 5.75, 22.86], [-4.22, 5.75, 22.86], [0.0, 9.22, 22.86], [-2.87, 4.07, 23.55], [-5.66, 6.35, 24.57], [-4.23, 4.7, 25.34], [-1.41, 4.54, 25.4], [2.86, 8.02, 25.45], [0.08, 2.8, 25.83], [-2.84, 5.25, 27.07], [-1.48, 3.93, 28.38], [-4.11, 3.61, 27.77], [0.32, 7.15, 28.53], [-2.67, 2.06, 28.43], [-0.25, 8.6, 42.9], [-2.66, 7.11, 43.29], [-2.66, 7.11, 40.32], [-0.25, 8.6, 40.18], [-0.25, 8.6, 37.39], [-2.66, 7.11, 37.39], [-2.69, 7.1, 34.54], [-0.27, 8.6, 34.43], [-0.32, 8.5, 31.39], [-2.76, 7.08, 31.7], [-4.27, 9.59, 42.9], [-6.68, 8.1, 43.29], [-6.68, 8.1, 40.32], [-4.27, 9.59, 40.18], [-4.27, 9.59, 37.39], [-6.68, 8.1, 37.39], [-6.7, 8.12, 34.61], [-4.27, 9.58, 34.51], [-4.33, 9.59, 30.46], [-6.6, 8.16, 31.84], [-8.29, 10.58, 42.9], [0.55, 2.15, 43.29], [0.55, 2.15, 40.32], [-8.29, 10.58, 40.18], [-8.29, 10.58, 37.39], [0.55, 2.15, 37.39], [0.55, 2.19, 34.58], [-8.3, 10.58, 34.51], [-8.07, 10.2, 30.05], [0.65, 2.18, 31.75], [-1.06, 4.63, 42.9], [-3.47, 3.14, 43.29], [-3.47, 3.14, 40.32], [-1.06, 4.63, 40.18], [-1.05, 4.63, 37.39], [-3.47, 3.14, 37.39], [-3.46, 3.13, 34.5], [-1.07, 4.63, 34.48], [-0.2, 4.45, 29.97], [-3.53, 3.16, 31.57], [-5.08, 5.62, 42.9], [-1.86, 11.08, 43.29], [-1.86, 11.08, 40.32], [-5.08, 5.62, 40.18], [-5.07, 5.62, 37.39], [-1.86, 11.08, 37.39], [-1.9, 11.08, 34.54], [-5.1, 5.6, 34.43], [-5.17, 5.67, 31.41], [-1.96, 11.02, 31.64], [-9.1, 6.61, 42.9], [-5.88, 12.07, 43.29], [-5.88, 12.07, 40.32], [-9.1, 6.61, 40.18], [-9.1, 6.62, 37.39], [-5.88, 12.07, 37.39], [-5.89, 12.03, 34.54], [-9.11, 6.62, 34.55], [-9.14, 6.57, 31.72], [-5.92, 11.88, 31.65], [3.77, 7.61, 42.9], [1.36, 6.12, 43.29], [1.36, 6.12, 40.32], [3.77, 7.6, 40.18], [3.77, 7.61, 37.39], [1.36, 6.12, 37.39], [1.35, 6.1, 34.58], [3.78, 7.6, 34.42], [3.9, 7.54, 31.39], [1.42, 6.17, 31.81]], "relaxed_positions_A": [[-2.81, 7.43, 7.11], [-7.12, 5.73, 7.55], [-4.14, 12.68, 7.55], [-5.63, 9.07, 7.37], [-2.82, 11.05, 8.24], [-5.63, 13.21, 9.08], [-4.2, 11.44, 10.01], [-7.06, 4.5, 10.01], [-2.82, 7.99, 10.0], [-0.0, 9.81, 10.74], [-2.81, 12.01, 11.78], [-1.41, 10.31, 12.57], [-4.22, 10.31, 12.57], [-5.63, 13.79, 12.57], [-2.81, 8.62, 13.36], [-5.63, 10.87, 14.36], [-4.22, 9.17, 15.14], [-1.41, 9.17, 15.14], [-8.44, 5.7, 15.14], [0.0, 7.48, 15.93], [-2.81, 9.73, 16.93], [-1.41, 8.03, 17.72], [-4.22, 8.03, 17.72], [-5.63, 11.51, 17.72], [-8.44, 6.34, 18.5], [-5.63, 8.59, 19.5], [-9.85, 6.89, 20.29], [-7.04, 6.89, 20.29], [-2.81, 10.37, 20.29], [-5.63, 5.2, 21.08], [-2.81, 7.45, 22.07], [-7.04, 5.75, 22.86], [-4.22, 12.7, 22.86], [-5.63, 9.22, 22.86], [-2.77, 10.91, 23.73], [-5.56, 13.19, 24.59], [-4.35, 11.47, 25.52], [-6.98, 4.65, 25.41], [-2.79, 8.19, 25.32], [0.27, 10.01, 26.36], [-2.78, 11.86, 27.24], [-1.29, 10.41, 27.92], [-4.27, 10.54, 28.42], [-5.23, 7.11, 28.85], [-1.98, 8.47, 28.7], [-8.44, 7.43, 7.11], [4.14, 5.73, 7.55], [1.48, 5.73, 7.55], [-0.01, 2.13, 7.37], [2.81, 4.11, 8.24], [-0.0, 6.27, 9.08], [1.43, 4.5, 10.01], [-7.06, 11.44, 10.01], [-8.44, 7.99, 10.0], [-5.63, 9.81, 10.74], [2.81, 5.06, 11.78], [-7.04, 10.31, 12.57], [1.41, 3.37, 12.57], [0.0, 6.84, 12.57], [-8.44, 8.62, 13.36], [0.0, 3.92, 14.36], [1.41, 2.23, 15.14], [-7.04, 9.17, 15.14], [2.81, 5.7, 15.14], [-5.63, 7.48, 15.93], [-8.44, 9.73, 16.93], [-7.04, 8.03, 17.72], [-9.85, 8.03, 17.72], [0.0, 4.56, 17.72], [2.81, 6.34, 18.5], [0.0, 1.64, 19.5], [1.41, 6.89, 20.29], [4.22, 6.89, 20.29], [-8.44, 10.37, 20.29], [-5.63, 12.14, 21.08], [-8.44, 7.45, 22.07], [4.22, 5.75, 22.86], [1.41, 5.75, 22.86], [0.0, 2.28, 22.86], [2.85, 4.01, 23.72], [-0.05, 6.32, 24.55], [1.39, 4.59, 25.58], [-7.06, 11.56, 25.57], [-8.45, 8.09, 25.4], [-5.77, 9.99, 26.65], [2.78, 5.33, 27.2], [-7.14, 10.69, 28.2], [1.58, 4.35, 29.17], [5.4, 6.95, 28.57], [-8.46, 7.46, 29.02], [2.81, 7.43, 7.11], [-1.49, 5.73, 7.55], [-4.14, 5.73, 7.55], [-0.01, 9.07, 7.37], [-2.82, 4.11, 8.24], [-5.63, 6.27, 9.08], [-4.2, 4.5, 10.01], [-1.43, 4.5, 10.01], [2.81, 7.99, 10.0], [-0.0, 2.87, 10.74], [-2.81, 5.06, 11.78], [-1.41, 3.37, 12.57], [-4.22, 3.37, 12.57], [-5.63, 6.84, 12.57], [2.81, 8.62, 13.36], [-5.63, 3.92, 14.36], [1.41, 9.17, 15.14], [-1.41, 2.23, 15.14], [-2.81, 5.7, 15.14], [0.0, 0.54, 15.93], [-2.81, 2.78, 16.93], [-1.41, 1.09, 17.72], [1.41, 8.03, 17.72], [-5.63, 4.56, 17.72], [-2.81, 6.34, 18.5], [0.0, 8.59, 19.5], [-4.22, 6.89, 20.29], [-1.41, 6.89, 20.29], [-2.81, 3.42, 20.29], [0.0, 5.2, 21.08], [2.81, 7.45, 22.07], [-1.41, 5.75, 22.86], [-4.22, 5.75, 22.86], [0.0, 9.22, 22.86], [-2.9, 4.1, 23.65], [-5.72, 6.37, 24.56], [-4.26, 4.73, 25.32], [-1.44, 4.61, 25.45], [2.86, 8.04, 25.38], [-0.16, 2.86, 26.0], [-2.92, 5.53, 27.23], [-1.57, 4.94, 28.82], [-3.91, 3.74, 27.83], [0.81, 7.75, 28.91], [-1.92, 2.49, 28.58], [-0.01, 8.81, 43.1], [-2.42, 7.32, 43.49], [-2.43, 7.32, 40.52], [-0.01, 8.8, 40.39], [-0.01, 8.81, 37.6], [-2.42, 7.32, 37.6], [-2.44, 7.3, 34.68], [-0.02, 8.81, 34.66], [-0.05, 8.76, 31.64], [-2.38, 7.17, 31.85], [-4.03, 9.8, 43.1], [-6.44, 8.31, 43.49], [-6.45, 8.31, 40.52], [-4.03, 9.8, 40.39], [-4.03, 9.8, 37.6], [-6.44, 8.31, 37.6], [-6.46, 8.31, 34.73], [-4.02, 9.78, 34.71], [-4.17, 9.85, 30.38], [-6.39, 8.42, 31.97], [-8.05, 10.79, 43.1], [0.79, 2.36, 43.49], [0.79, 2.36, 40.52], [-8.05, 10.79, 40.39], [-8.05, 10.79, 37.6], [0.79, 2.36, 37.6], [0.8, 2.36, 34.69], [-8.06, 10.78, 34.73], [-8.05, 10.39, 30.09], [0.85, 2.39, 31.88], [-0.82, 4.84, 43.1], [-3.23, 3.35, 43.49], [-3.23, 3.35, 40.52], [-0.82, 4.84, 40.39], [-0.82, 4.84, 37.6], [-3.23, 3.35, 37.6], [-3.24, 3.37, 34.66], [-0.82, 4.83, 34.71], [-0.12, 4.93, 30.25], [-3.3, 3.41, 31.84], [-4.84, 5.83, 43.1], [-1.62, 11.28, 43.49], [-1.62, 11.28, 40.52], [-4.84, 5.83, 40.39], [-4.84, 5.83, 37.6], [-1.62, 11.29, 37.6], [-1.65, 11.31, 34.69], [-4.86, 5.83, 34.65], [-4.88, 5.9, 31.68], [-1.7, 11.23, 31.77], [-8.86, 6.82, 43.1], [-5.64, 12.28, 43.49], [-5.64, 12.28, 40.52], [-8.86, 6.82, 40.39], [-8.86, 6.82, 37.6], [-5.64, 12.28, 37.6], [-5.63, 12.23, 34.67], [-8.87, 6.82, 34.76], [-8.86, 6.78, 31.95], [-5.67, 12.14, 31.82], [4.01, 7.81, 43.1], [1.6, 6.32, 43.49], [1.59, 6.32, 40.52], [4.01, 7.81, 40.39], [4.01, 7.82, 37.6], [1.6, 6.33, 37.6], [1.6, 6.31, 34.75], [4.02, 7.81, 34.62], [4.12, 7.82, 31.29], [1.74, 6.37, 32.02]], "largest_force_eV_per_A": 0.108}, "notes_on_the_results": {"warnings": ["Spin–orbit coupling may close or invert Bi₂O₂Te's gap, so its edges may be out by a few tenths of an eV.", "The Fermi level has reached r²SCAN's own conduction band, whose carriers hold it back, so the barriers are less sure. The edges are read just behind the relaxed atoms.", "The joined cell has rearranged, moving an atom of O in Bi₂O₂Te by 1.7 Å and an atom of Y in YSe by 1.8 Å, and another search could end elsewhere.", "The crystals have begun to react or mix, and the values include that. These atoms have lost at least half of their shortest bonds to their own crystal, and are bonded to the other: 2 Bi of Bi₂O₂Te (from O to Y) and 1 O of Bi₂O₂Te (from Bi to Y).", "The comparison with measurements had no search of the whole zone, and took every spin–orbit shift from r²SCAN, so it doesn't test how the edges of Bi₂O₂Te are found here."], "why_null": "Values of electron_barrier_eV, hole_barrier_eV and interface_dipole_eV that aren't known to be sound are left out."}, "run_times": ["structure search with the learned potential PET-MAD and D3 (205 atoms): 630 s on 16 vCPUs (AMD EPYC).", "r²SCAN+rVV10 potentials and edges of a bulk crystal in our DFT code (5 atoms): 5 s on 16 vCPUs (Intel Xeon).", "HSE06 band edges of a bulk crystal in our DFT code (5 atoms): 6 s on 16 vCPUs (AMD EPYC).", "r²SCAN+rVV10 relaxation of a slab in our DFT code, 3 runs (70 to 205 atoms): 42 to 2,636 s each on 16 vCPUs (AMD EPYC, Intel Xeon).", "r²SCAN+rVV10 single point of a slab in our DFT code (205 atoms): 568 s on 60 vCPUs (AMD EPYC).", "r²SCAN+rVV10 single point of a slab in our DFT code, 2 runs (70 to 135 atoms): 77 to 341 s each on 16 vCPUs (AMD EPYC).", "HSE06 band edges of Bi₂O₂Te, at listed points and over the zone, in our DFT code (5 atoms): 12 s on 16 vCPUs (AMD EPYC).", "HSE06 band edges of Bi₂O₂Te over the zone, without and with spin–orbit coupling, each started from r²SCAN, in our DFT code (5 atoms): 234 s on 16 vCPUs (Intel Xeon)."]}